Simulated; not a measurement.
{"formula": "Nb12MoO33", "space_group": "P1", "property": "elastic stiffness", "method": {"name": "r²SCAN, from the stresses under strains of about 1% with the atoms relaxed, at 0 K", "program": "dft", "known_error": "In our tests of r²SCAN on semiconductors and insulators without moments, the bulk modulus was typically 6% from the measured one (167 crystals), and the shear modulus 4%, mostly too high (57)."}, "notes": ["The constants are the independent ones, in Voigt's notation, with x along a and y in the plane of a and b.", "The first three moduli are a polycrystal's, as Hill's means of Reuss's and Voigt's bounds, and they give the sound speeds and the Debye temperature. The hydrostatic bulk modulus is a single crystal's, in the limit of zero pressure. The minimum conductivity is Cahill's estimate of what vibrations alone would carry in the same solid fully disordered, at high temperature, and isn't the crystal's.", "An elastically stable crystal can still have unstable vibrations.", "The remaining notes are on the crystal's structure and ground state.", "The gap in r²SCAN is typically 20 to 30% too narrow, by our tests."], "values": {"bulk_modulus_GPa": 170, "shear_modulus_GPa": 68.2, "young_modulus_GPa": 180, "poisson_ratio": 0.32, "elastically_stable": true, "elastic_constants_GPa": {"C11": 293, "C12": 128, "C13": 112, "C22": 296, "C23": 79.7, "C33": 302, "C44": 82.7, "C55": 51.9, "C66": 47.5, "C14": -4.8, "C15": 1.1, "C16": 0.4, "C24": -45.5, "C25": -0.3, "C26": -0.2, "C34": 48.5, "C35": -0.1, "C36": 0.1, "C45": 0.2, "C46": -0.1, "C56": 2.3}, "density_g_per_cm3": 4.53, "hydrostatic_bulk_modulus_GPa": 169, "bulk_modulus_bounds_GPa": [169, 170], "shear_modulus_bounds_GPa": [61.8, 74.5], "universal_anisotropy_index": 1.0, "bulk_over_shear_modulus": 2.49, "young_moduli_along_x_y_z_GPa": [217, 203, 214], "linear_compressibilities_along_x_y_z_per_TPa": [1.69, 2.08, 2.14], "longitudinal_sound_speed_km_per_s": 7.59, "transverse_sound_speed_km_per_s": 3.88, "mean_sound_speed_km_per_s": 4.35, "debye_temperature_K": 539, "minimum_lattice_thermal_conductivity_W_per_m_K": 1.5}, "structure": {"cell": {"a": 3.822, "b": 11.373, "c": 15.068, "alpha": 83.55, "beta": 82.77, "gamma": 80.34}, "sites": [["Nb", "1a", 0, 0, 0], ["Nb", "1a", 0.0145, 0.2375, 0.6678], ["Nb", "1a", 0.0901, 0.4723, 0.3324], ["Nb", "1a", 0.1669, 0.9077, 0.7603], ["Nb", "1a", 0.2147, 0.1429, 0.4242], ["Nb", "1a", 0.3398, 0.8138, 0.5188], ["Nb", "1a", 0.6001, 0.7538, 0.0548], ["Nb", "1a", 0.7091, 0.4247, 0.1494], ["Nb", "1a", 0.7624, 0.66, 0.8134], ["Nb", "1a", 0.8244, 0.0953, 0.2413], ["Nb", "1a", 0.9137, 0.3302, 0.9059], ["Nb", "1a", 0.9329, 0.5676, 0.5737], ["Mo", "1a", 0.2133, 0.7838, 0.2868], ["O", "1a", 0.0124, 0.5293, 0.4425], ["O", "1a", 0.0357, 0.6541, 0.2727], ["O", "1a", 0.0713, 0.8041, 0.0556], ["O", "1a", 0.0872, 0.9426, 0.883], ["O", "1a", 0.1118, 0.063, 0.7119], ["O", "1a", 0.1369, 0.1846, 0.5365], ["O", "1a", 0.1607, 0.3093, 0.3679], ["O", "1a", 0.186, 0.4379, 0.1839], ["O", "1a", 0.2427, 0.7079, 0.8065], ["O", "1a", 0.2588, 0.8481, 0.6356], ["O", "1a", 0.2863, 0.9663, 0.4627], ["O", "1a", 0.3126, 0.0914, 0.2777], ["O", "1a", 0.3799, 0.3329, 0.918], ["O", "1a", 0.417, 0.6125, 0.5575], ["O", "1a", 0.4318, 0.7525, 0.3849], ["O", "1a", 0.4981, 0.8151, 0.1888], ["O", "1a", 0.5147, 0.9551, 0.0162], ["O", "1a", 0.5484, 0.2347, 0.6557], ["O", "1a", 0.6109, 0.4762, 0.2959], ["O", "1a", 0.6429, 0.6013, 0.1109], ["O", "1a", 0.6713, 0.7195, 0.938], ["O", "1a", 0.6868, 0.8597, 0.7672], ["O", "1a", 0.7386, 0.1297, 0.3897], ["O", "1a", 0.7663, 0.2583, 0.2058], ["O", "1a", 0.7888, 0.383, 0.0371], ["O", "1a", 0.8172, 0.5047, 0.8618], ["O", "1a", 0.8427, 0.625, 0.6906], ["O", "1a", 0.8617, 0.7635, 0.518], ["O", "1a", 0.8921, 0.9135, 0.3009], ["O", "1a", 0.9134, 0.0383, 0.1312], ["O", "1a", 0.9413, 0.1583, 0.9605], ["O", "1a", 0.9638, 0.2838, 0.7869], ["O", "1a", 0.9897, 0.4093, 0.6131]], "relaxed_in": "r²SCAN", "starting_structure": "a guess, made by putting other elements into another crystal's structure, and relaxing or resizing it with learned potentials"}, "ground_state": {"method": "r²SCAN", "program": "dft", "energy_above_hull_meV_per_atom": 0, "magnetic_order": "none"}, "run_times": {"this_property": ["r²SCAN relaxation in a fixed cell for the elastic constants, 13 runs (46 atoms, 32 k-points): from 37 s (1 step) to 3.1 min (11 steps) on 16 vCPUs (AMD EPYC), summing to 31 min."]}}